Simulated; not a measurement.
{"series": "Wet etching by OH⁻, with 3 further water molecules: M(OH)₃–OM(OH)₃", "what_changes": "the element M", "about": "These values are gathered from the members' own records, and the series may have further members that aren't given here. A pair of members is compared in the methods that have both. The methods disagree on it if two put it in opposite orders, each by more than any stated margin, and it's otherwise too close to tell if one is within that margin. Signs are counted likewise. A percentage is null where the mean size is within the margin. Agreement between methods doesn't show that they're right.", "quantities": [{"quantity": "the free-energy barrier at 25 °C, in kJ/mol, as the largest rise from the separate reactants, their complex or an intermediate", "methods_and_checks": ["Each cluster is a free molecule, whose name gives the bond that breaks after a dash, or as atoms 1 and 2 of its SMILES, and one step's rate isn't a film's etch rate. The functionals' values are def2-TZVPD single points by PySCF 2.15.1, in SMD water unless another continuum is named, on B3LYP-D4's structures, which a learned potential proposed, and with B3LYP-D4's vibrations. Any CCSD(T) is Psi4 1.11's DLPNO, with MP2's correction to the basis limit and ωB97M-V's solvation. The separate reactants are the cluster alone, and the etchant with its waters, each at 1 mol/L but for water, which is pure. Every method's barrier is along the path whose top is the lowest found by ωB97M-V, though it may start from a minimum beside that path, and every method's highest free energy is on that same path, which needn't be the lowest by the other methods. These calculations missed their check against measurements. ωB97M-V's barriers are 13 kJ/mol (17%) off on average for molecules in water, and order 49 of 53 clearly different pairs rightly, but its differences are about as far off as the measured ones are large. Against films' etch rates it's 27 kJ/mol (30%) off for Si, Ge and their compounds, and 44 (54%) too low for metals' oxides. It orders only 24 of 35 clear pairs of films rightly, and wrongly makes nitride faster than silica in dilute HF, and Ge slower than Si in H₂O₂.", "Water's own path also runs in such a bath, so a barrier above water's doesn't mean that this etchant slows the step.", {"for": ["Sn(OH)₃–OSn(OH)₃", "Ti(OH)₃–OTi(OH)₃", "Zr(OH)₃–OZr(OH)₃", "Hf(OH)₃–OHf(OH)₃"], "about": "A metal starts with at most four neighbours here, fewer than it has in many solids, and so may react far more easily than its film. Its levels include its uptake of water, which is taken to be fast, so they aren't like for like with a nonmetal's. It can take up only the case's own few waters, which it shares with any second metal, so it may still have too few."}], "members": [{"member": "Ge(OH)₃–OGe(OH)₃", "note": "Associative.", "ωB97M-V": 39.3, "PBE0-D3(BJ)": 36.3, "r²SCAN-D4": 35.5, "LC-ωPBE-D3(BJ)": 42.0, "ωB97M-V in C-PCM": 40.8}, {"member": "Sn(OH)₃–OSn(OH)₃", "note": "Hydrolysis.", "ωB97M-V": 45.2, "PBE0-D3(BJ)": 42.7, "r²SCAN-D4": 45.4, "LC-ωPBE-D3(BJ)": 45.9, "ωB97M-V in C-PCM": 46.9}, {"member": "Ti(OH)₃–OTi(OH)₃", "note": "Hydrolysis.", "ωB97M-V": 36.2, "PBE0-D3(BJ)": 41.7, "r²SCAN-D4": 36.6, "LC-ωPBE-D3(BJ)": 38.7, "ωB97M-V in C-PCM": 34.0}, {"member": "Zr(OH)₃–OZr(OH)₃", "note": "Hydrolysis.", "ωB97M-V": 47.3, "PBE0-D3(BJ)": 40.9, "r²SCAN-D4": 42.3, "LC-ωPBE-D3(BJ)": 47.7, "ωB97M-V in C-PCM": 49.0}, {"member": "Hf(OH)₃–OHf(OH)₃", "note": "Hydrolysis.", "ωB97M-V": 55.5, "PBE0-D3(BJ)": 48.6, "r²SCAN-D4": 48.5, "LC-ωPBE-D3(BJ)": 56.0, "ωB97M-V in C-PCM": 60.8}], "agreement": {"margin": 4.0, "all methods": {"on_each_member's_sign": {"agree": 5, "disagree": 0}, "on_each_pair's_order": {"agree": 4, "disagree": 1, "too_close_to_tell": 5}}, "PBE0-D3(BJ) against ωB97M-V": {"on_each_member's_sign": {"agree": 5, "disagree": 0}, "on_each_pair's_order": {"agree": 6, "disagree": 0, "too_close_to_tell": 4}, "mean_difference": -2.66, "mean_absolute_difference_as_percent_of_the_mean_size": 10.9, "mean_absolute_difference_in_changes_between_members_as_percent_of_their_mean_size": 61.6}, "r²SCAN-D4 against ωB97M-V": {"on_each_member's_sign": {"agree": 5, "disagree": 0}, "on_each_pair's_order": {"agree": 7, "disagree": 0, "too_close_to_tell": 3}, "mean_difference": -3.04, "mean_absolute_difference_as_percent_of_the_mean_size": 7.3, "mean_absolute_difference_in_changes_between_members_as_percent_of_their_mean_size": 42.9}, "LC-ωPBE-D3(BJ) against ωB97M-V": {"on_each_member's_sign": {"agree": 5, "disagree": 0}, "on_each_pair's_order": {"agree": 7, "disagree": 0, "too_close_to_tell": 3}, "mean_difference": 1.36, "mean_absolute_difference_as_percent_of_the_mean_size": 3.0, "mean_absolute_difference_in_changes_between_members_as_percent_of_their_mean_size": 14.2}, "ωB97M-V in C-PCM against ωB97M-V": {"on_each_member's_sign": {"agree": 5, "disagree": 0}, "on_each_pair's_order": {"agree": 8, "disagree": 0, "too_close_to_tell": 2}, "mean_difference": 1.6, "mean_absolute_difference_as_percent_of_the_mean_size": 5.5, "mean_absolute_difference_in_changes_between_members_as_percent_of_their_mean_size": 32.6}}}, {"quantity": "the path's highest free energy above the separate reactants at 25 °C, in kJ/mol", "methods_and_checks": ["Each cluster is a free molecule, whose name gives the bond that breaks after a dash, or as atoms 1 and 2 of its SMILES, and one step's rate isn't a film's etch rate. The functionals' values are def2-TZVPD single points by PySCF 2.15.1, in SMD water unless another continuum is named, on B3LYP-D4's structures, which a learned potential proposed, and with B3LYP-D4's vibrations. Any CCSD(T) is Psi4 1.11's DLPNO, with MP2's correction to the basis limit and ωB97M-V's solvation. The separate reactants are the cluster alone, and the etchant with its waters, each at 1 mol/L but for water, which is pure. Every method's barrier is along the path whose top is the lowest found by ωB97M-V, though it may start from a minimum beside that path, and every method's highest free energy is on that same path, which needn't be the lowest by the other methods. These calculations missed their check against measurements. ωB97M-V's barriers are 13 kJ/mol (17%) off on average for molecules in water, and order 49 of 53 clearly different pairs rightly, but its differences are about as far off as the measured ones are large. Against films' etch rates it's 27 kJ/mol (30%) off for Si, Ge and their compounds, and 44 (54%) too low for metals' oxides. It orders only 24 of 35 clear pairs of films rightly, and wrongly makes nitride faster than silica in dilute HF, and Ge slower than Si in H₂O₂.", "Water's own path also runs in such a bath, so a barrier above water's doesn't mean that this etchant slows the step.", {"for": ["Sn(OH)₃–OSn(OH)₃", "Ti(OH)₃–OTi(OH)₃", "Zr(OH)₃–OZr(OH)₃", "Hf(OH)₃–OHf(OH)₃"], "about": "A metal starts with at most four neighbours here, fewer than it has in many solids, and so may react far more easily than its film. Its levels include its uptake of water, which is taken to be fast, so they aren't like for like with a nonmetal's. It can take up only the case's own few waters, which it shares with any second metal, so it may still have too few."}], "members": [{"member": "Ge(OH)₃–OGe(OH)₃", "ωB97M-V": 1.3, "PBE0-D3(BJ)": 4.5, "r²SCAN-D4": -7.5, "LC-ωPBE-D3(BJ)": 13.2, "ωB97M-V in C-PCM": -11.9}, {"member": "Sn(OH)₃–OSn(OH)₃", "ωB97M-V": -109.0, "PBE0-D3(BJ)": -85.8, "r²SCAN-D4": -115.5, "LC-ωPBE-D3(BJ)": -98.2, "ωB97M-V in C-PCM": -123.3}, {"member": "Ti(OH)₃–OTi(OH)₃", "ωB97M-V": -4.7, "PBE0-D3(BJ)": -1.2, "r²SCAN-D4": -7.9, "LC-ωPBE-D3(BJ)": 1.6, "ωB97M-V in C-PCM": -16.6}, {"member": "Zr(OH)₃–OZr(OH)₃", "ωB97M-V": -71.8, "PBE0-D3(BJ)": -43.0, "r²SCAN-D4": -66.1, "LC-ωPBE-D3(BJ)": -62.0, "ωB97M-V in C-PCM": -123.4}, {"member": "Hf(OH)₃–OHf(OH)₃", "ωB97M-V": -95.5, "PBE0-D3(BJ)": -65.9, "r²SCAN-D4": -88.1, "LC-ωPBE-D3(BJ)": -86.3, "ωB97M-V in C-PCM": -148.0}], "agreement": {"margin": 4.0, "all methods": {"on_each_member's_sign": {"agree": 3, "disagree": 1, "too_close_to_tell": 1}, "on_each_pair's_order": {"agree": 7, "disagree": 1, "too_close_to_tell": 2}}, "PBE0-D3(BJ) against ωB97M-V": {"on_each_member's_sign": {"agree": 3, "disagree": 0, "too_close_to_tell": 2}, "on_each_pair's_order": {"agree": 10, "disagree": 0}, "mean_difference": 17.7, "mean_absolute_difference_as_percent_of_the_mean_size": 31.3, "mean_absolute_difference_in_changes_between_members_as_percent_of_their_mean_size": 25.1}, "r²SCAN-D4 against ωB97M-V": {"on_each_member's_sign": {"agree": 4, "disagree": 0, "too_close_to_tell": 1}, "on_each_pair's_order": {"agree": 9, "disagree": 0, "too_close_to_tell": 1}, "mean_difference": -1.08, "mean_absolute_difference_as_percent_of_the_mean_size": 11.2, "mean_absolute_difference_in_changes_between_members_as_percent_of_their_mean_size": 14.3}, "LC-ωPBE-D3(BJ) against ωB97M-V": {"on_each_member's_sign": {"agree": 3, "disagree": 0, "too_close_to_tell": 2}, "on_each_pair's_order": {"agree": 10, "disagree": 0}, "mean_difference": 9.6, "mean_absolute_difference_as_percent_of_the_mean_size": 17.0, "mean_absolute_difference_in_changes_between_members_as_percent_of_their_mean_size": 4.1}, "ωB97M-V in C-PCM against ωB97M-V": {"on_each_member's_sign": {"agree": 4, "disagree": 0, "too_close_to_tell": 1}, "on_each_pair's_order": {"agree": 8, "disagree": 1, "too_close_to_tell": 1}, "mean_difference": -28.7, "mean_absolute_difference_as_percent_of_the_mean_size": 50.8, "mean_absolute_difference_in_changes_between_members_as_percent_of_their_mean_size": 38.4}}}]}